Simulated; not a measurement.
{"property": "local vibrational modes of a defect", "host": "bixbyite Y₂O₃", "formula": "Y2O3", "defect": "Ge on a site of Y paired with N on a site of O", "symbol": "Ge_Y–N_O", "charge": "0", "space_group_of_the_host": "Ia-3", "series": ["Local modes of N on a site of O paired with another defect, in bixbyite Y₂O₃", "Local modes of Ge_Y–N_O in bixbyite Y₂O₃, by charge", "Local modes of Ge_Y–N_O(0) across hosts"], "method": "Every value is calculated by DFT, and not measured, in the plane-wave PAW program VASP 6.6.1, and is in the meta-GGA r²SCAN unless it's under another method's name. The cell has 80 sites, on the lattice of r²SCAN in our DFT code, with one mean-value k-point, a cutoff of 500 eV and the PAW files Ge_d, N_GW_new, O_GW_new and Y_sv. Each run began with a rough one in PBEsol. The form and spin that it starts from were the lowest at this charge in HSE06, in a search of many sites, shapes and spins in our DFT code, on an earlier build, in which this charge is stable for some Fermi levels. That leaves out states whose carrier spreads into the host's bands. Such a search misses a lower form in about 4% of cases. r²SCAN relaxed that start, and moved the light atom (N#1) by ±0.02 Å along three axes. The other force constants began as the perfect supercell's in r²SCAN, with guessed springs for new bonds. Those that a local mode needs were then calculated, by further moves along it, until at least 95% of it lay along calculated moves. That analysis is by our own code. To compare methods, the screened hybrid HSE06 and the GGAs PBEsol and RPBE were each set to relax the defect in that cell, and to move it there along the highest of those modes, up to three (only the highest of a degenerate set), allowing for a small change in their shape. All keep that one lattice. Each method's own would change its values. There is no dispersion term, spin–orbit coupling, temperature or zero-point expansion of the lattice.", "lab_check": "For modes of heavier atoms, r²SCAN passed a check against 45 measured lines in semiconductors, with none in an oxide. It found no mode for one. Its harmonic values of the rest were 2.0% off on average and 9% at worst, and its changes between defects in one host were 8% off, with the right sign in 269 of the 270 that were over 3%. HSE06 was about 2% off, and PBEsol and RPBE 3 to 4% too low. Over both H and heavier atoms, 45 isotope shifts were 4.6% off. Most of the measured lines were read in abstracts, reviews and tables, and no mode in a gap of the host's bands was among them.", "known_error": "In 95 defects in oxides, nitrides and other crystals with wide gaps, a cell of about twice this size changed local modes by 0.5% on average and 2.6% at most, but for one that relaxed otherwise. A 2×2×2 k-mesh changed those of about 120 defects by 0.2% on average and 3% at most. Harder PAW files at 950 eV changed 115 defects' modes by 0.5% on average and 7% at most. Moving every atom changed three defects' by at most 0.2%. A mode near a band's edge can count as local in one cell and not in another, and one can be missed if it's weakly localised, above all in a gap, or if it lies mostly on a displaced neighbour. Under 1,000 cm⁻¹ HSE06's values, which come from its forces, are now and then rough. ", "definitions": "A local mode here lies outside the perfect crystal's phonon bands (over 1% above their top, or in a gap and 2.5% clear of them), and has at least 30% of its kinetic energy on the light atoms and their neighbours. The defect's other atoms may have modes of their own, which are given apart, and only where they were calculated and lie over 2% above the bands. The point group is that of the atoms within about 3 Å of the defect, to 0.05 Å. Modes that it makes degenerate are given as one, at their mean, since the cell's shape and its k-points can split them, and can lower the point group too. Wavenumbers are harmonic unless they're called anharmonic, and are for each element's commonest isotope. Whether a mode shows in infrared absorption or Raman scattering isn't calculated. A light atom's force constants and own wavenumbers are with every other atom held, along its three principal axes, and aren't lines of a spectrum. Its quartiles are those of the wavenumbers among which its kinetic energy along that axis is shared once all atoms move. Inside the host's bands these are rough, since they rest mostly on the perfect crystal's force constants, and are no sharp lines. A small v is a vacancy.", "notes": ["The calculated moves show that the defect has a further mode above the host's bands. It has no value here, as it lies mostly on other atoms, or wasn't calculated in full."], "structure_in_r²SCAN": {"shape": "One Ge lies on a 6-fold site of Y, with 1 N at 1.83 Å and 3 O at 1.86 to 1.88 Å. One N lies 0.47 Å from a 4-fold site of O, with 1 Ge at 1.83 Å, 3 Y at 2.39 to 2.45 Å and 4 O at 2.97 to 3.09 Å. Those two atoms are 1.83 Å apart.", "point_group": "C1", "atoms_Å": {"N#1": "0.000 0.000 0.000", "Ge#2": "0.821 1.103 1.205", "Y#3": "0.926 -1.771 -1.318", "Y#4": "-1.700 -1.446 0.985", "Y#5": "-1.681 1.203 -1.314", "O#6": "2.039 2.144 0.264", "O#7": "-0.885 -0.588 2.798"}, "largest_force_left_eV/Å": 0.009}, "electrons_in_r²SCAN": {"net_spin_μB": 0, "least_gap_within_one_spin_at_the_k_point_eV": 3.61, "energies_of_other_net_spins_above_it_unrelaxed_eV": {"2 μB": 3.6}}, "top_of_the_host's_phonon_bands_in_r²SCAN": "619 cm⁻¹, from the force constants of a perfect cell of 160 sites. Those lack the long-range field of the longest longitudinal optical waves, which may lie higher, or in a gap. Without that field a gap among the optical bands can also close, and a mode in it then isn't listed.", "local_modes": [{"r²SCAN_wavenumber_cm⁻¹": 708, "degeneracy": 1, "lies": "14% above the host's phonon bands", "motion": "It mainly stretches Ge#2–N#1.", "shares_of_its_kinetic_energy": {"N#1": 0.81, "Ge#2": 0.07, "O#6": 0.03}, "moves_for_a_longest_of_1": {"N#1": "-0.46 -0.65 -0.61", "Ge#2": "0.05 0.08 0.09", "O#6": "0.11 0.12 -0.07", "O#7": "-0.06 -0.06 -0.05"}, "changes_of_bonds_with_those_moves": {"N#1–Ge#2": 1.12, "N#1–Y#3": -0.65, "N#1–Y#4": -0.46, "N#1–Y#5": -0.33, "N#1–O#6": 0.99, "N#1–O#7": 0.29}, "direction_of_N#1's_move": "8° from a ⟨111⟩ direction", "isotopes_in_r²SCAN": [{"change": "¹⁵N in place of ¹⁴N at N#1", "wavenumber_cm⁻¹": 689, "shift_cm⁻¹": -19.0}], "by_method_cm⁻¹": {"r²SCAN": 708, "HSE06": 711, "PBEsol": 679, "RPBE": 686, "r²SCAN on a shifted 2×2×2 k-mesh": 708}, "methods'_range_as_%_of_their_mean": 4.6}], "light_atoms_in_r²SCAN": [{"atom": "N#1", "neighbours_Å": {"Ge#2": 1.828, "Y#3": 2.394, "Y#4": 2.44, "Y#5": 2.449, "O#6": 2.97, "O#7": 2.993}, "principal_axes": [{"axis": "-0.45 -0.65 -0.62", "force_constant_eV/Å²": 22.5, "own_wavenumber_cm⁻¹": 661, "quartiles_cm⁻¹": [710, 710, 710]}, {"axis": "-0.90 0.32 0.31", "force_constant_eV/Å²": 8.14, "own_wavenumber_cm⁻¹": 398, "quartiles_cm⁻¹": [320, 380, 450]}, {"axis": "0.01 -0.69 0.72", "force_constant_eV/Å²": 7.88, "own_wavenumber_cm⁻¹": 391, "quartiles_cm⁻¹": [290, 390, 450]}]}], "bonds_by_method_Å": {"N#1–Ge#2": {"r²SCAN": 1.828, "HSE06": 1.826, "PBEsol": 1.836, "RPBE": 1.839, "r²SCAN on a shifted 2×2×2 k-mesh": 1.828}}, "host_crystal": {"primitive_cell_Å": ["5.3045 5.3045 5.3045", "5.3045 -5.3045 -5.3045", "-5.3045 5.3045 -5.3045"], "supercell_matrices": {"80 sites": [[1, 0, 1], [0, 1, 1], [-1, -1, 0]]}}, "run_times": ["r²SCAN relaxation, force constants and local modes, in VASP, in the small cell (80 atoms): 2,049 s on 16 vCPUs (AMD EPYC).", "HSE06 relaxation and displacements, in VASP, in the small cell (80 atoms): 2,856 s on 32 vCPUs (AMD EPYC).", "PBEsol relaxation and displacements, in VASP, in the small cell (80 atoms): 790 s on 16 vCPUs (AMD EPYC).", "RPBE relaxation and displacements, in VASP, in the small cell (80 atoms): 339 s on 16 vCPUs (AMD EPYC).", "r²SCAN relaxation and displacements, in VASP, in the small cell, on a 2×2×2 k-mesh (80 atoms): 795 s on 32 vCPUs (AMD EPYC).", "r²SCAN single point at another spin, in VASP, in the small cell (80 atoms): 197 s on 16 vCPUs (AMD EPYC)."]}